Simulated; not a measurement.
{"material": "I-4 ZnAl₂Se₄(100) on Ia-3 La₂O₃(110)", "family": "junctions of semiconductors and insulators", "design": {"substrate": "La2O3 Ia-3", "film": "ZnAl2Se4", "fit": 1}, "method": "One abrupt interface between two stoichiometric slabs in vacuum, at 0 K, with the film strained to the substrate. Indices are on the axes of each space group's standard setting. Each crystal was relaxed beforehand in r²SCAN+rVV10 in VASP. The learned potential PET-MAD ranked its faces and endings, and with D3 chose the arrangement, and but for magnetic metals and some other magnets set the film's thinning and inner displacements and each slab's far face, which DFT holds as they are. r²SCAN+rVV10 in our DFT code (PAW, 480 eV, dipole correction) relaxed up to 6 Å on each side of the interface, and the same atoms of each slab alone, for up to three pairs of endings. The values are those of the pair with the highest work of separation less the cost of its two cuts, which is the potential's less what the bare slabs gain in DFT. Band edges are those of the unstrained bulk crystals in HSE06, plus any spin–orbit shift from r²SCAN in VASP, lined up by the atoms' potentials in each slab's middle, and followed to the interface along any field there.", "check_against_measurements": {"summary": "The valence offsets were compared with published measurements on 103 pairs, whatever face was measured, and the conduction offsets on 40, many of them derived from measured gaps. They were 0.91 and 0.93 eV off (root mean square). Half of the valence offsets were within 0.38 eV, but 19 missed by over 1 eV, and the worst by 3.9 eV. Sorted afterwards, those with a face that is said to be made neutral by a partly filled plane, or with a warning of a field, did no better than predicting no change, and those with a gap of over 6 eV were about 1.2 eV off. The work and the dipole are unchecked. About a fifth of the library was added after this comparison: most of its magnets, ordered alloys and semimetals, every crystal of over 24 atoms, and those with Pr, Nd or a noble gas.", "properties": {"valence offset": {"bar": "missed, with a mean error in a change of 0.92 eV, against a bar of 0.35 and 1.76 for predicting no change", "least_change_taken_as_resolved": "0.95 eV"}, "conduction offset": {"bar": "missed, with a mean error in a change of 0.70 eV, against a bar of 0.35 and 1.42 for predicting no change", "least_change_taken_as_resolved": "0.95 eV"}}}, "known_limit": "Our DFT code often warns that a k-mesh, which is shifted off Γ, lacks the crystal's symmetry. For 107 bulk crystals with that warning, the HSE06 gaps were within 0.1 eV of VASP's. Its effect on the slabs is untested.", "warnings": ["Only those faces of La₂O₃ that have small cells were tried, so it may have one of lower energy.", "Nothing tests how far the two crystals would react in time, or whether this interface could be grown. Other faces, endings or oxygen contents can give very different values."], "caution": "Some of these results are doubtful; see the notes after them.", "substrate": {"formula": "La2O3", "space_group": "Ia-3", "lattice_lengths_A": [11.335, 11.335, 11.335], "face": "(110)", "cells_in_the_ending": 1, "outer_planes_before_relaxing": "La₃O₄, LaO₂ at 0.4 Å, LaO₃ at 2.0 Å, La₃O₃ at 2.4 Å", "on_the_relaxed_bare_face": "each element's outermost atom lies at a depth of 0.0 Å for La and 0.0 Å for O", "hse06_gap_eV": 4.91, "r2scan_rvv10_gap_without_spin_orbit_coupling_eV": 3.78, "spin_orbit_coupling_included": true, "bare_ionisation_energy_eV": 5.04, "bare_electron_affinity_eV": 0.13}, "film": {"formula": "ZnAl2Se4", "space_group": "I-4", "lattice_lengths_A": [5.543, 5.543, 10.852], "face": "(100)", "cells_in_the_ending": 1, "outer_planes_before_relaxing": "Se₂, ZnAl₂ at 1.5 Å, Se₄ at 2.8 Å (the cut goes through a plane of Se₄, and leaves it partly filled, with Se₂)", "on_the_relaxed_bare_face": "each element's outermost atom lies at a depth of 0.0 Å for Se, 1.4 Å for Al and 1.8 Å for Zn", "note": "The lattice lengths are the unstrained crystal's, and the bare levels the strained film's.", "hse06_gap_eV": 3.23, "r2scan_rvv10_gap_without_spin_orbit_coupling_eV": 2.89, "spin_orbit_coupling_included": true, "bare_ionisation_energy_eV": 7.25, "bare_electron_affinity_eV": 4.03}, "fit": "3 cells of ZnAl₂Se₄(100) on 2 of La₂O₃(110), with [001] along [001], in 181.7 Å² and 347 atoms; the film is strained by +4.5% and −3.6% in the plane and −0.3% along its normal", "values": {"valence_offset_eV": -1.98, "conduction_offset_eV": -3.67, "work_of_separation_J_per_m2": 0.2, "shortest_distance_across_A": 2.98, "interface_dipole_eV": 0.23, "alignment": "staggered (type II), with the lower conduction edge in ZnAl₂Se₄ and the higher valence edge in La₂O₃"}, "standard_errors": {"valence_offset_eV": 0.12, "conduction_offset_eV": 0.12, "interface_dipole_eV": 0.06, "shortest_distance_across_A": 0.07}, "definitions": {"valence_offset_eV": "The film's valence edge less the substrate's.", "conduction_offset_eV": "The film's conduction edge less the substrate's.", "work_of_separation_J_per_m2": "The energy to part the interface into two relaxed slabs, with the film still strained.", "shortest_distance_across_A": "The shortest distance between an atom of the substrate and one of the film.", "interface_dipole_eV": "How far joining raises the film's levels against the substrate's, from where a common vacuum level puts them.", "standard_errors": "Rough allowances for tied endings, a field in a slab, charge in r²SCAN's bands or a semimetal's gap on the k-mesh. They aren't statistical, and leave out the method's own error."}, "search": ["the learned potential PET-MAD, with D3's dispersion, relaxed 64 placings of 2 pairs of endings, and has a work of separation of 0.49 J/m² for this one", "La₂O₃ ends, before relaxing and in one cell of its face, in La₃O₄, LaO₂ at 0.4 Å, LaO₃ at 2.0 Å, La₃O₃ at 2.4 Å", "ZnAl₂Se₄ ends, before relaxing and in one cell of its face, in Se₂, ZnAl₂ at 1.5 Å, Se₄ at 2.8 Å (the cut goes through a plane of Se₄, and leaves it partly filled, with Se₂)"], "other_endings": ["in the same DFT with La₂O₃ ending in LaO₃, La₃O₃ at 0.4 Å, La₃O₄ at 2.2 Å, LaO₂ at 2.5 Å, which ranks 0.01 J/m² behind: valence offset −1.75 eV, conduction offset −3.43 eV, dipole +0.34 eV and work of separation 0.20 J/m², with a bare ionisation energy of 5.17 eV for La₂O₃ and Se–O nearest across (its joined cell's furthest atom, of Al, moved 0.82 Å)", "another pair of endings ties with the first, in this ranking or in the potential's alone, so its values could have come first"], "bonding": "shortest distance across 2.98 Å (Se–O, the film's atom first); contacts within 1.17 times their covalent radii and 0.7 Å of both atoms' shortest: Se–La 3.9 per nm² at 3.30–3.76 Å", "structure": {"cell_A": [[6.544, 9.255, 0.0], [-13.088, 9.255, 0.0], [0.0, 0.0, 53.76]], "symbols": "O La O O La La O O La O La O O O La La O O O La O La O O La La O O La O La O O O La La O O O La O La O O La La O O La O La O O O La La O O O La O La O O La La O O La O La O O O La La O O O La O La O O La La O O La O La O O O La La O O O La O La O O La La O O La O La O O O La La O O O La O La O O La La O O La O La O O O La La O O O La O La O O La La O O La O La O O O La La O O O La O La O O La La O O La O La O O O La La O O O La O La O O La La O O La O La O O O La La O O O La Se Se Zn Al Al Se Se Se Se Zn Al Al Se Se Se Se Zn Al Al Se Se Se Se Zn Al Al Se Se Se Se Zn Al Al Se Se Se Se Zn Al Al Se Se Se Se Zn Al Al Se Se Se Se Zn Al Al Se Se Se Se Zn Al Al Se Se Se Se Zn Al Al Se Se Se Se Zn Al Al Se Se Se Se Zn Al Al Se Se Se Se Zn Al Al Se Se Se Se Zn Al Al Se Se Se Se Zn Al Al Se Se Se Se Zn Al Al Se Se Se Se Zn Al Al Se Se Se Se Zn Al Al Se Se Se Se Zn Al Al Se Se Se Se Zn Al Al Se Se Se Se Zn Al Al Se Se", "substrate_atoms": 200, "positions_from_the_learned_potential_A": [[0.89, 4.56, 6.61], [-8.38, 9.53, 6.67], [-8.99, 11.76, 6.68], [-5.97, 15.66, 6.81], [1.66, 2.4, 6.9], [-8.14, 16.24, 6.87], [2.65, 7.5, 6.89], [-3.93, 11.38, 7.15], [-1.37, 4.48, 7.06], [-10.52, 9.3, 7.22], [1.82, 5.77, 8.39], [5.63, 8.33, 8.56], [-7.46, 10.19, 8.64], [-8.76, 14.92, 8.6], [-8.34, 12.53, 8.78], [-1.8, 7.83, 8.68], [-5.96, 12.87, 8.87], [2.26, 3.37, 8.92], [-0.55, 5.78, 8.87], [-5.06, 10.57, 8.99], [-0.79, 9.17, 10.47], [4.72, 7.08, 10.57], [2.24, 6.9, 10.54], [-0.53, 2.46, 10.69], [-1.62, 4.64, 10.77], [-8.19, 9.26, 10.77], [-5.99, 16.07, 10.82], [-8.78, 11.61, 10.98], [-11.26, 11.44, 10.98], [-5.75, 9.31, 11.07], [-1.45, 7.97, 12.52], [-5.99, 12.71, 12.6], [-8.77, 15.2, 12.61], [-0.55, 5.64, 12.68], [1.82, 6.05, 12.75], [-4.72, 10.68, 12.75], [2.23, 3.67, 12.82], [0.9, 8.36, 12.9], [-12.19, 10.16, 12.91], [-8.37, 12.86, 12.98], [4.17, 9.25, 14.46], [-5.09, 14.01, 14.53], [-2.49, 7.17, 14.55], [-9.03, 11.27, 14.67], [4.91, 6.94, 14.76], [1.64, 2.31, 14.76], [-0.78, 2.61, 14.85], [2.49, 6.72, 14.97], [1.82, 9.12, 14.98], [-7.44, 13.89, 15.06], [-4.72, 10.28, 16.53], [2.38, 3.73, 16.6], [-0.9, 5.52, 16.62], [-12.05, 10.21, 16.69], [-1.82, 7.83, 16.76], [-8.37, 12.46, 16.76], [0.55, 8.24, 16.83], [5.5, 7.94, 16.9], [-7.1, 10.42, 16.92], [1.45, 5.92, 16.99], [-7.33, 13.81, 18.46], [1.45, 2.45, 18.54], [-4.31, 11.53, 18.55], [2.72, 7.07, 18.67], [-8.18, 9.25, 18.76], [-1.64, 4.63, 18.76], [-9.26, 11.44, 18.85], [-2.23, 6.98, 18.97], [-7.99, 16.06, 18.99], [0.78, 4.7, 19.06], [-7.99, 12.61, 20.56], [0.52, 8.07, 20.55], [-12.04, 10.57, 20.6], [-7.08, 10.26, 20.66], [-4.72, 10.67, 20.77], [1.83, 6.02, 20.78], [5.51, 8.34, 20.74], [-5.63, 13.01, 20.86], [-8.92, 14.79, 20.87], [-1.84, 8.22, 20.98], [0.97, 4.58, 22.46], [-8.36, 9.35, 22.55], [-9.05, 11.74, 22.49], [-5.79, 15.96, 22.65], [1.62, 2.3, 22.83], [4.85, 7.0, 22.81], [2.44, 7.2, 22.81], [-4.05, 11.35, 22.95], [-1.45, 4.57, 23.07], [-10.72, 9.2, 23.14], [1.86, 5.55, 24.52], [5.78, 8.6, 24.31], [-7.25, 10.17, 24.42], [-8.84, 14.66, 24.32], [-8.36, 12.48, 24.65], [-1.85, 7.85, 24.72], [-6.04, 12.77, 24.41], [2.29, 3.28, 24.82], [-0.43, 6.11, 24.67], [-5.14, 10.63, 24.89], [-2.38, 13.82, 6.61], [1.44, 9.53, 6.67], [0.83, 11.76, 6.68], [-2.7, 6.4, 6.81], [-1.61, 11.65, 6.9], [-4.87, 6.99, 6.87], [-7.16, 7.5, 6.89], [-0.66, 2.12, 7.15], [-4.64, 13.73, 7.06], [-0.7, 9.3, 7.22], [-8.0, 5.77, 8.39], [-4.19, 8.33, 8.56], [2.36, 10.19, 8.64], [-5.49, 5.66, 8.6], [1.48, 12.53, 8.78], [-5.07, 17.08, 8.68], [-2.69, 3.61, 8.87], [-1.01, 12.62, 8.92], [-3.82, 15.03, 8.87], [-1.79, 1.32, 8.99], [-10.6, 9.17, 10.47], [-5.09, 7.08, 10.57], [-7.58, 6.9, 10.54], [-3.8, 11.71, 10.69], [-4.89, 13.89, 10.77], [1.63, 9.26, 10.77], [-2.72, 6.81, 10.82], [1.04, 11.61, 10.98], [-1.45, 11.44, 10.98], [4.07, 9.31, 11.07], [-11.27, 7.97, 12.52], [-2.72, 3.46, 12.6], [-5.5, 5.95, 12.61], [-3.82, 14.9, 12.68], [-7.99, 6.05, 12.75], [-1.45, 1.42, 12.75], [-1.04, 12.93, 12.82], [-8.92, 8.36, 12.9], [-2.38, 10.16, 12.91], [-5.09, 3.6, 12.98], [-5.65, 9.25, 14.46], [-1.82, 4.76, 14.53], [-5.76, 16.42, 14.55], [0.78, 11.27, 14.67], [-4.91, 6.94, 14.76], [-1.64, 11.57, 14.76], [-4.06, 11.86, 14.85], [-7.33, 6.72, 14.97], [-7.99, 9.12, 14.98], [-4.17, 4.64, 15.06], [-1.45, 1.02, 16.53], [-0.9, 12.98, 16.6], [-4.17, 14.77, 16.62], [-2.23, 10.21, 16.69], [-5.09, 17.09, 16.76], [1.45, 12.46, 16.76], [-9.27, 8.24, 16.83], [-4.31, 7.94, 16.9], [2.72, 10.42, 16.92], [-8.37, 5.92, 16.99], [-4.06, 4.56, 18.46], [-1.82, 11.7, 18.54], [-1.04, 2.27, 18.55], [-7.1, 7.07, 18.67], [1.64, 9.25, 18.76], [-4.91, 13.88, 18.76], [0.55, 11.44, 18.85], [-5.5, 16.24, 18.97], [-4.72, 6.81, 18.99], [-2.49, 13.95, 19.06], [-4.71, 3.36, 20.55], [-9.3, 8.09, 20.56], [-2.22, 10.54, 20.58], [2.74, 10.27, 20.64], [-1.45, 1.44, 20.79], [-7.96, 6.04, 20.77], [-4.31, 8.33, 20.76], [-2.35, 3.78, 20.9], [-5.63, 5.54, 20.88], [-11.66, 8.25, 20.96], [-2.26, 13.83, 22.43], [1.46, 9.34, 22.52], [0.78, 11.74, 22.46], [-2.52, 6.71, 22.71], [-1.63, 11.53, 22.8], [-4.94, 7.02, 22.85], [-7.36, 7.21, 22.81], [-0.8, 2.12, 22.99], [-4.71, 13.82, 22.96], [-0.9, 9.2, 23.14], [-1.42, 14.79, 24.47], [-4.05, 8.6, 24.42], [2.63, 10.18, 24.3], [-5.54, 5.43, 24.36], [1.47, 12.48, 24.62], [-5.14, 17.06, 24.65], [-2.73, 3.53, 24.64], [-0.94, 12.56, 24.74], [-3.71, 15.35, 24.58], [4.67, 10.58, 24.89], [-4.6, 11.87, 47.15], [-4.95, 15.73, 47.02], [-4.24, 10.51, 45.34], [-0.91, 13.99, 45.22], [-4.78, 13.72, 45.78], [-9.88, 8.83, 44.3], [-6.22, 9.55, 44.24], [-2.94, 14.06, 44.11], [-6.58, 13.48, 44.08], [-9.65, 6.85, 42.8], [-6.41, 11.48, 42.82], [-5.86, 7.64, 42.81], [-4.44, 11.88, 41.48], [-5.13, 15.71, 41.44], [-8.28, 10.99, 41.41], [-7.76, 7.31, 41.35], [-4.22, 9.92, 40.05], [-11.85, 8.4, 40.05], [-4.77, 13.79, 40.04], [-9.88, 8.82, 38.73], [-6.22, 9.54, 38.67], [-2.82, 14.07, 38.65], [-6.67, 13.48, 38.59], [-3.13, 16.09, 37.29], [-6.39, 11.49, 37.28], [-5.86, 7.62, 37.28], [-4.42, 11.9, 35.97], [-5.13, 15.71, 35.91], [-8.28, 10.99, 35.88], [-7.76, 7.31, 35.83], [-4.22, 9.92, 34.52], [-7.49, 5.32, 34.52], [-4.77, 13.79, 34.51], [-9.87, 8.85, 33.19], [-6.23, 9.51, 33.13], [-2.81, 14.09, 33.09], [-6.68, 13.46, 33.04], [-9.64, 6.89, 31.81], [-6.41, 11.45, 31.77], [-5.84, 7.63, 31.72], [-4.46, 11.96, 30.44], [-5.11, 15.6, 30.48], [-8.27, 10.96, 30.29], [-7.74, 7.35, 30.21], [-3.74, 10.04, 29.24], [-1.5, 14.41, 29.41], [-4.85, 13.77, 28.84], [-2.88, 14.26, 27.59], [-6.66, 13.37, 27.46], [-8.96, 14.96, 47.15], [3.77, 9.56, 47.02], [-8.6, 13.59, 45.34], [-5.27, 17.07, 45.22], [3.94, 7.55, 45.78], [-1.15, 2.66, 44.3], [-10.58, 12.63, 44.24], [-7.31, 17.14, 44.11], [2.15, 7.31, 44.08], [-0.93, 0.68, 42.8], [2.31, 5.31, 42.82], [-10.22, 10.73, 42.81], [-8.8, 14.97, 41.48], [3.59, 9.54, 41.44], [0.45, 4.82, 41.41], [-12.12, 10.4, 41.35], [-8.59, 13.01, 40.05], [-3.12, 2.23, 40.05], [3.96, 7.62, 40.04], [-1.15, 2.65, 38.73], [-10.59, 12.62, 38.67], [-7.19, 17.16, 38.65], [2.06, 7.31, 38.59], [5.59, 9.92, 37.29], [2.33, 5.32, 37.28], [-10.22, 10.7, 37.28], [-8.79, 14.99, 35.97], [3.59, 9.54, 35.91], [0.45, 4.82, 35.88], [-12.12, 10.4, 35.83], [-8.59, 13.01, 34.52], [-11.85, 8.4, 34.52], [3.96, 7.62, 34.51], [-1.15, 2.69, 33.18], [-10.6, 12.62, 33.13], [-7.17, 17.17, 33.1], [2.04, 7.3, 33.04], [-0.91, 0.72, 31.82], [2.31, 5.3, 31.77], [-10.2, 10.72, 31.73], [-8.85, 15.08, 30.45], [3.64, 9.42, 30.46], [0.46, 4.81, 30.26], [-12.1, 10.45, 30.22], [-8.09, 13.15, 29.29], [-5.85, 17.52, 29.45], [3.88, 7.59, 28.81], [-7.21, 17.36, 27.59], [2.07, 7.28, 27.39], [-0.23, 8.79, 47.15], [-0.59, 12.65, 47.02], [0.13, 7.42, 45.34], [3.46, 10.9, 45.22], [-0.42, 10.63, 45.78], [-5.52, 5.74, 44.3], [-1.86, 6.46, 44.24], [1.42, 10.97, 44.11], [-2.21, 10.4, 44.08], [-5.29, 3.76, 42.8], [-2.05, 8.39, 42.82], [-1.5, 4.56, 42.81], [-0.08, 8.8, 41.48], [-0.77, 12.62, 41.44], [-3.91, 7.9, 41.41], [-3.4, 4.23, 41.35], [0.14, 6.84, 40.05], [-7.49, 5.32, 40.05], [-0.4, 10.7, 40.04], [-5.51, 5.73, 38.73], [-1.86, 6.45, 38.67], [1.54, 10.99, 38.65], [-2.31, 10.4, 38.59], [1.23, 13.01, 37.29], [-2.03, 8.4, 37.28], [-1.49, 4.53, 37.28], [-0.06, 8.82, 35.97], [-0.77, 12.62, 35.91], [-3.91, 7.9, 35.88], [-3.4, 4.23, 35.83], [0.14, 6.84, 34.52], [-3.12, 2.23, 34.52], [-0.4, 10.7, 34.51], [-5.51, 5.76, 33.18], [-1.87, 6.43, 33.13], [1.55, 10.99, 33.09], [-2.32, 10.38, 33.04], [-5.28, 3.79, 31.81], [-2.05, 8.37, 31.77], [-1.47, 4.55, 31.71], [-0.15, 8.89, 30.4], [-0.74, 12.51, 30.46], [-3.91, 7.87, 30.27], [-3.38, 4.27, 30.2], [0.62, 6.98, 29.21], [2.87, 11.34, 29.45], [-0.51, 10.7, 28.82], [1.51, 11.08, 27.61], [-2.32, 10.29, 27.39]], "relaxed_positions_A": [[0.89, 4.56, 6.61], [-8.38, 9.53, 6.67], [-8.99, 11.76, 6.68], [-5.97, 15.66, 6.81], [1.66, 2.4, 6.9], [-8.14, 16.24, 6.87], [2.65, 7.5, 6.89], [-3.93, 11.38, 7.15], [-1.37, 4.48, 7.06], [-10.52, 9.3, 7.22], [1.82, 5.77, 8.39], [5.63, 8.33, 8.56], [-7.46, 10.19, 8.64], [-8.76, 14.92, 8.6], [-8.34, 12.53, 8.78], [-1.8, 7.83, 8.68], [-5.96, 12.87, 8.87], [2.26, 3.37, 8.92], [-0.55, 5.78, 8.87], [-5.06, 10.57, 8.99], [-0.79, 9.17, 10.47], [4.72, 7.08, 10.57], [2.24, 6.9, 10.54], [-0.53, 2.46, 10.69], [-1.62, 4.64, 10.77], [-8.19, 9.26, 10.77], [-5.99, 16.07, 10.82], [-8.78, 11.61, 10.98], [-11.26, 11.44, 10.98], [-5.75, 9.31, 11.07], [-1.45, 7.97, 12.52], [-5.99, 12.71, 12.6], [-8.77, 15.2, 12.61], [-0.55, 5.64, 12.68], [1.82, 6.05, 12.75], [-4.72, 10.68, 12.75], [2.23, 3.67, 12.82], [0.9, 8.36, 12.9], [-12.19, 10.16, 12.91], [-8.37, 12.86, 12.98], [4.17, 9.25, 14.46], [-5.09, 14.01, 14.53], [-2.49, 7.17, 14.55], [-9.03, 11.27, 14.67], [4.91, 6.94, 14.76], [1.64, 2.31, 14.76], [-0.78, 2.61, 14.85], [2.49, 6.72, 14.97], [1.82, 9.12, 14.98], [-7.44, 13.89, 15.06], [-4.72, 10.28, 16.53], [2.38, 3.73, 16.6], [-0.9, 5.52, 16.62], [-12.05, 10.21, 16.69], [-1.82, 7.83, 16.76], [-8.37, 12.46, 16.76], [0.55, 8.24, 16.83], [5.5, 7.94, 16.9], [-7.1, 10.42, 16.92], [1.45, 5.92, 16.99], [-7.33, 13.81, 18.46], [1.45, 2.45, 18.54], [-4.31, 11.53, 18.55], [2.72, 7.07, 18.67], [-8.18, 9.25, 18.76], [-1.64, 4.63, 18.76], [-9.26, 11.44, 18.85], [-2.23, 6.98, 18.97], [-7.99, 16.06, 18.99], [0.78, 4.7, 19.06], [-7.98, 12.61, 20.54], [0.54, 8.07, 20.6], [-12.05, 10.57, 20.63], [-7.08, 10.26, 20.7], [-4.72, 10.68, 20.76], [1.83, 6.03, 20.77], [5.51, 8.32, 20.81], [-5.63, 13.02, 20.91], [-8.92, 14.79, 20.91], [-1.84, 8.22, 20.98], [0.93, 4.59, 22.52], [-8.35, 9.35, 22.54], [-9.05, 11.75, 22.52], [-5.76, 15.96, 22.73], [1.62, 2.29, 22.82], [4.85, 6.98, 22.84], [2.46, 7.2, 22.84], [-4.07, 11.35, 23.0], [-1.45, 4.54, 23.12], [-10.71, 9.22, 23.14], [1.85, 5.54, 24.5], [5.76, 8.52, 24.5], [-7.28, 10.17, 24.5], [-8.85, 14.65, 24.39], [-8.39, 12.44, 24.65], [-1.85, 7.85, 24.69], [-6.03, 12.77, 24.58], [2.29, 3.25, 24.86], [-0.45, 6.08, 24.8], [-5.15, 10.6, 24.89], [-2.38, 13.82, 6.61], [1.44, 9.53, 6.67], [0.83, 11.76, 6.68], [-2.7, 6.4, 6.81], [-1.61, 11.65, 6.9], [-4.87, 6.99, 6.87], [-7.16, 7.5, 6.89], [-0.66, 2.12, 7.15], [-4.64, 13.73, 7.06], [-0.7, 9.3, 7.22], [-8.0, 5.77, 8.39], [-4.19, 8.33, 8.56], [2.36, 10.19, 8.64], [-5.49, 5.66, 8.6], [1.48, 12.53, 8.78], [-5.07, 17.08, 8.68], [-2.69, 3.61, 8.87], [-1.01, 12.62, 8.92], [-3.82, 15.03, 8.87], [-1.79, 1.32, 8.99], [-10.6, 9.17, 10.47], [-5.09, 7.08, 10.57], [-7.58, 6.9, 10.54], [-3.8, 11.71, 10.69], [-4.89, 13.89, 10.77], [1.63, 9.26, 10.77], [-2.72, 6.81, 10.82], [1.04, 11.61, 10.98], [-1.45, 11.44, 10.98], [4.07, 9.31, 11.07], [-11.27, 7.97, 12.52], [-2.72, 3.46, 12.6], [-5.5, 5.95, 12.61], [-3.82, 14.9, 12.68], [-7.99, 6.05, 12.75], [-1.45, 1.42, 12.75], [-1.04, 12.93, 12.82], [-8.92, 8.36, 12.9], [-2.38, 10.16, 12.91], [-5.09, 3.6, 12.98], [-5.65, 9.25, 14.46], [-1.82, 4.76, 14.53], [-5.76, 16.42, 14.55], [0.78, 11.27, 14.67], [-4.91, 6.94, 14.76], [-1.64, 11.57, 14.76], [-4.06, 11.86, 14.85], [-7.33, 6.72, 14.97], [-7.99, 9.12, 14.98], [-4.17, 4.64, 15.06], [-1.45, 1.02, 16.53], [-0.9, 12.98, 16.6], [-4.17, 14.77, 16.62], [-2.23, 10.21, 16.69], [-5.09, 17.09, 16.76], [1.45, 12.46, 16.76], [-9.27, 8.24, 16.83], [-4.31, 7.94, 16.9], [2.72, 10.42, 16.92], [-8.37, 5.92, 16.99], [-4.06, 4.56, 18.46], [-1.82, 11.7, 18.54], [-1.04, 2.27, 18.55], [-7.1, 7.07, 18.67], [1.64, 9.25, 18.76], [-4.91, 13.88, 18.76], [0.55, 11.44, 18.85], [-5.5, 16.24, 18.97], [-4.72, 6.81, 18.99], [-2.49, 13.95, 19.06], [-4.71, 3.36, 20.54], [-9.28, 8.08, 20.6], [-2.22, 10.55, 20.62], [2.74, 10.26, 20.68], [-1.46, 1.44, 20.78], [-7.97, 6.04, 20.76], [-4.3, 8.32, 20.81], [-2.36, 3.78, 20.95], [-5.64, 5.55, 20.91], [-11.66, 8.24, 20.96], [-2.29, 13.84, 22.5], [1.47, 9.34, 22.53], [0.78, 11.75, 22.5], [-2.5, 6.71, 22.77], [-1.63, 11.53, 22.82], [-4.94, 7.02, 22.85], [-7.35, 7.21, 22.84], [-0.81, 2.1, 23.03], [-4.71, 13.78, 23.03], [-0.89, 9.22, 23.15], [-1.4, 14.79, 24.46], [-4.06, 8.56, 24.52], [2.57, 10.19, 24.42], [-5.55, 5.42, 24.39], [1.47, 12.47, 24.62], [-5.11, 17.06, 24.63], [-2.71, 3.5, 24.77], [-0.93, 12.53, 24.84], [-3.71, 15.29, 24.75], [4.66, 10.58, 24.9], [-4.61, 11.87, 47.15], [-4.96, 15.73, 47.02], [-4.25, 10.5, 45.34], [-0.92, 13.98, 45.22], [-4.79, 13.71, 45.78], [-9.89, 8.82, 44.3], [-6.23, 9.54, 44.24], [-2.95, 14.05, 44.11], [-6.59, 13.48, 44.08], [-9.66, 6.84, 42.8], [-6.42, 11.47, 42.81], [-5.87, 7.63, 42.81], [-4.45, 11.87, 41.48], [-5.14, 15.7, 41.44], [-8.29, 10.98, 41.41], [-7.77, 7.31, 41.35], [-4.23, 9.92, 40.05], [-11.86, 8.39, 40.05], [-4.78, 13.78, 40.04], [-9.89, 8.81, 38.73], [-6.23, 9.53, 38.67], [-2.83, 14.06, 38.64], [-6.68, 13.48, 38.59], [-3.14, 16.09, 37.29], [-6.41, 11.48, 37.28], [-5.87, 7.61, 37.27], [-4.43, 11.89, 35.97], [-5.14, 15.7, 35.91], [-8.29, 10.98, 35.88], [-7.77, 7.31, 35.83], [-4.23, 9.92, 34.52], [-7.5, 5.31, 34.52], [-4.78, 13.78, 34.51], [-9.88, 8.84, 33.22], [-6.24, 9.51, 33.16], [-2.83, 14.09, 33.12], [-6.68, 13.44, 33.07], [-9.67, 6.9, 31.78], [-6.4, 11.44, 31.75], [-5.86, 7.62, 31.73], [-4.45, 11.96, 30.48], [-5.13, 15.6, 30.51], [-8.28, 10.99, 30.32], [-7.74, 7.32, 30.25], [-3.72, 10.07, 29.23], [-1.56, 14.39, 29.36], [-4.84, 13.77, 28.82], [-2.94, 14.35, 27.56], [-6.63, 13.32, 27.44], [-8.97, 14.95, 47.15], [3.76, 9.56, 47.02], [-8.61, 13.58, 45.34], [-5.28, 17.06, 45.22], [3.93, 7.54, 45.78], [-1.16, 2.65, 44.3], [-10.59, 12.62, 44.24], [-7.32, 17.14, 44.11], [2.14, 7.31, 44.08], [-0.94, 0.67, 42.8], [2.3, 5.3, 42.81], [-10.23, 10.72, 42.81], [-8.81, 14.96, 41.48], [3.58, 9.53, 41.44], [0.44, 4.81, 41.41], [-12.13, 10.39, 41.35], [-8.6, 13.0, 40.05], [-3.13, 2.22, 40.05], [3.95, 7.61, 40.04], [-1.16, 2.64, 38.73], [-10.6, 12.62, 38.67], [-7.2, 17.15, 38.64], [2.05, 7.31, 38.59], [5.58, 9.92, 37.29], [2.32, 5.31, 37.28], [-10.23, 10.7, 37.27], [-8.8, 14.98, 35.97], [3.58, 9.53, 35.91], [0.44, 4.81, 35.88], [-12.13, 10.39, 35.83], [-8.6, 13.0, 34.52], [-11.86, 8.39, 34.52], [3.95, 7.61, 34.51], [-1.16, 2.68, 33.21], [-10.61, 12.62, 33.15], [-7.19, 17.17, 33.12], [2.04, 7.29, 33.07], [-0.93, 0.73, 31.79], [2.31, 5.29, 31.74], [-10.2, 10.71, 31.74], [-8.84, 15.09, 30.48], [3.64, 9.42, 30.47], [0.44, 4.82, 30.28], [-12.1, 10.41, 30.25], [-8.02, 13.21, 29.28], [-5.92, 17.48, 29.4], [3.92, 7.58, 28.78], [-7.22, 17.36, 27.53], [2.09, 7.25, 27.41], [-0.24, 8.78, 47.15], [-0.6, 12.64, 47.02], [0.11, 7.41, 45.34], [3.45, 10.89, 45.22], [-0.43, 10.63, 45.78], [-5.53, 5.74, 44.3], [-1.87, 6.45, 44.24], [1.41, 10.97, 44.11], [-2.22, 10.39, 44.08], [-5.3, 3.75, 42.8], [-2.06, 8.39, 42.81], [-1.51, 4.55, 42.81], [-0.09, 8.79, 41.48], [-0.78, 12.62, 41.44], [-3.93, 7.89, 41.41], [-3.41, 4.22, 41.35], [0.13, 6.83, 40.05], [-7.5, 5.31, 40.05], [-0.41, 10.7, 40.04], [-5.52, 5.72, 38.73], [-1.87, 6.45, 38.67], [1.53, 10.98, 38.64], [-2.32, 10.39, 38.59], [1.22, 13.0, 37.29], [-2.04, 8.39, 37.28], [-1.5, 4.53, 37.27], [-0.07, 8.81, 35.97], [-0.78, 12.62, 35.91], [-3.93, 7.89, 35.88], [-3.41, 4.22, 35.83], [0.13, 6.83, 34.52], [-3.13, 2.22, 34.52], [-0.41, 10.7, 34.51], [-5.52, 5.75, 33.21], [-1.88, 6.43, 33.15], [1.54, 11.0, 33.11], [-2.32, 10.36, 33.07], [-5.31, 3.8, 31.78], [-2.05, 8.36, 31.75], [-1.48, 4.54, 31.72], [-0.15, 8.9, 30.42], [-0.75, 12.51, 30.46], [-3.93, 7.88, 30.31], [-3.39, 4.24, 30.23], [0.64, 7.01, 29.19], [2.84, 11.31, 29.4], [-0.53, 10.7, 28.77], [1.5, 11.03, 27.59], [-2.35, 10.31, 27.37]], "largest_force_eV_per_A": 0.071}, "notes_on_the_results": {"warnings": ["ZnAl₂Se₄'s bare levels, and so the dipole, are those of its partly filled plane, and may be far from a real surface's. So may the line-up, where the crystals hardly bond."]}, "run_times": ["structure search with the learned potential PET-MAD and D3 (347 atoms): 867 s on 16 vCPUs (Intel Xeon).", "r²SCAN+rVV10 potentials and edges of a bulk crystal in our DFT code, 2 runs (7 to 40 atoms): 7 to 14 s each on 16 vCPUs (AMD EPYC).", "HSE06 band edges of a bulk crystal in our DFT code (40 atoms): 18 s on 60 vCPUs (AMD EPYC).", "HSE06 band edges of a bulk crystal in our DFT code (7 atoms): 12 s on 16 vCPUs (AMD EPYC).", "r²SCAN+rVV10 relaxation of a slab in our DFT code, 2 runs (347 atoms): 2,786 to 4,324 s each on 60 vCPUs (Intel Xeon).", "r²SCAN+rVV10 single point of a slab in our DFT code, 2 runs (347 atoms): 796 to 1,301 s each on 60 vCPUs (Intel Xeon).", "r²SCAN+rVV10 relaxation of a slab in our DFT code, 3 runs (147 to 200 atoms): 305 to 760 s each on 16 vCPUs (Intel Xeon).", "r²SCAN+rVV10 single point of a slab in our DFT code, 3 runs (147 to 200 atoms): 167 to 237 s each on 16 vCPUs (Intel Xeon)."]}